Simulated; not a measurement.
{"property": "nucleation of a metal on a surface: a small cluster, flat against heaped", "metal": "Ta", "atoms": 3, "substrate": "monolayer MoS₂", "series": ["Ta clusters on monolayer MoS₂, by the number of atoms", "Clusters of 3 atoms on monolayer MoS₂, by the metal", "Clusters of 3 Ta atoms, by the substrate"], "slab": "It's one free-standing layer. Its cell has 48 atoms.", "method": "Plane-wave PAW DFT, with a dipole correction, a 2×2 k-mesh and 0.03 eV of Gaussian smearing, from which the energies are extrapolated to none. r²SCAN+rVV10 (cutoff 450 eV) chose the structures. PBEsol (420 eV) and rev-vdW-DF2 (420 eV) relaxed those again wherever they give a value, with no wider search. Each of these has its own lattice constant. In the DFT code each final energy had a search for lower electronic states with collinear spins, which doesn't try every magnetic order. There is no spin–orbit, zero-point or thermal term, and no vibrations were calculated. The free atom is in each method's lowest state, which needn't be the real atom's.", "search": "The learned potentials PET-MAD-S v1.6.0 and PET-OMat-S v1.0.0 (with D3) and a third one relaxed 370 random, grown and altered starts, and any that split or came within 4.3 Å of its periodic image was dropped. r²SCAN+rVV10 at 450 eV on a 1×1 k-mesh shifted off Γ began to relax 18 of their low structures, and went on with 4, of which 3 had the full settings. A potential also chose some of the relaxations' steps, but every structure here ends on DFT's own forces (at most 0.06 eV/Å, or 0.08 in the other relaxed methods).", "definitions": "A cluster is heaped if an atom sits on top of others, or stands over 1.2 Å above one and clearly further from the slab, so an upright one counts. Any other is called flat, and can be tilted, puckered or even three-dimensional. Either may be a saddle. One under which a bond of the slab has parted counts apart, as reacted. Reactions, alloying and defects weren't searched for. But for their difference, the energies are of the lower of flat and heaped, and a positive binding is a gain.", "known_errors": "This method missed our own marks against measurements. In r²SCAN+rVV10, dimers' binding on metals had a median error of 47% (0.09 eV; always guessing the measured median gives 34%), too strong in 6 of 14, with the right sign in 10 of 11 changes over 0.1 eV. Lone atoms' binding, nearly all on metals, had a median error of 26% (0.53 eV; always guessing the measured median gives 15%), too strong in 21 of 26, with the right sign in 48 of 62 changes over 0.1 eV. Whether the flat cluster of six is the lower gave the observed wetting in 50 of 59 pairs, and wrongly said 'wets' in 9 and 'does not wet' in 0, while guessing that metals alone are wetted gets 50. No nitride, silica or passivated face was among these. A search of twice the effort from another seed, on 25 random pairs of this sort, ended over 0.1 eV lower for 8 of 129 structures and as much higher for 1 (by at most 1.2 eV, or 11% of that one's binding against free atoms). It found 6 forms that the first hadn't, and missed 3. With a denser mesh (and a metal one layer thicker) or a wider sheet, the binding per atom of 12 clusters of four against free atoms moved by at most 0.09 eV (2%). Heaped less flat moved by at most 0.11 eV (10% of its mean size), but for one case whose new search missed the lowest heap, by 2.0 eV.", "doubts": ["Some of these results are doubtful; see the notes after them."], "energies_eV": {"heaped less flat, for the whole cluster (positive if flat is lower)": {"r²SCAN+rVV10": 1.71, "PBEsol": 1.79, "rev-vdW-DF2": 1.43}, "binding per atom, against lone adatoms": {"r²SCAN+rVV10": 2.04, "PBEsol": 2.16, "rev-vdW-DF2": 2.04}, "energy per atom over the bulk metal": {"r²SCAN+rVV10": 3.19, "PBEsol": 3.11, "rev-vdW-DF2": 3.09}, "binding per atom, against free atoms": {"r²SCAN+rVV10": 5.12, "PBEsol": 5.82, "rev-vdW-DF2": 5.17}}, "agreement_on_the_sign": {"heaped less flat, for the whole cluster (positive if flat is lower)": "all 3 methods agree", "binding per atom, against lone adatoms": "all 3 methods agree"}, "reacted_over_the_lowest_intact_in_r²SCAN+rVV10_eV": -3.92, "structures_in_r²SCAN+rVV10": {"surface_cell_ang": [[12.69, 0.0], [6.34, 10.99]], "flat": {"shape": "planar", "raised_atoms": 0, "distances_between_neighbours_ang": [2.71, 2.71, 2.71], "each_atom's_nearest_in_the_slab_ang": ["S 2.31, S 2.32, S 2.55", "S 2.32, S 2.32, S 2.56", "S 2.31, S 2.32, S 2.55"], "heights_over_the_clean_slab's_highest_atom_but_H_ang": [1.54, 1.54, 1.54], "largest_move_of_a_slab_atom_but_H_ang": 0.2, "bader_charge_e": 2.58, "atoms'_Hirshfeld_moments_muB": [0.7, -0.8, 0.7], "moment_of_the_cell_muB": 1.0, "highest_filled_and_lowest_empty_level_on_the_mesh_from_the_vacuum_eV": [-4.46, -4.27], "binding_within_the_cluster_lifted_off_and_frozen_eV": 8.18, "binding_of_that_frozen_cluster_to_the_slab_eV": 7.18, "distance_to_its_periodic_image_ang": 10.0, "atoms_from_its_middle_ang": ["Ta -1.36 0.78 0.00", "Ta 0.00 -1.56 0.00", "Ta 1.36 0.78 0.00"], "nearest_slab_atoms_ang": ["S 0.00 1.98 -1.44", "S 1.74 -1.01 -1.43", "S -1.74 -1.01 -1.43", "S 3.16 1.82 -1.48", "S -3.16 1.82 -1.48", "S 0.00 -3.65 -1.49", "Mo 0.00 -1.79 -3.12", "Mo 1.55 0.89 -3.12", "Mo -1.55 0.89 -3.12"]}, "heaped": {"shape": "planar", "raised_atoms": 1, "distances_between_neighbours_ang": [2.56, 2.58, 2.67], "each_atom's_nearest_in_the_slab_ang": ["S 2.30, S 2.39, S 2.61", "S 2.30, S 2.38, S 2.59", "S 3.93"], "heights_over_the_clean_slab's_highest_atom_but_H_ang": [1.59, 1.56, 3.68], "largest_move_of_a_slab_atom_but_H_ang": 0.44, "bader_charge_e": 1.86, "atoms'_Hirshfeld_moments_muB": [0.6, -0.6, 1.0], "moment_of_the_cell_muB": 1.0, "highest_filled_and_lowest_empty_level_on_the_mesh_from_the_vacuum_eV": [-4.07, -3.46], "binding_within_the_cluster_lifted_off_and_frozen_eV": 8.83, "binding_of_that_frozen_cluster_to_the_slab_eV": 4.82, "distance_to_its_periodic_image_ang": 10.0, "atoms_from_its_middle_ang": ["Ta 0.84 1.06 -0.69", "Ta -0.48 -1.26 -0.72", "Ta -0.36 0.20 1.40"], "nearest_slab_atoms_ang": ["S 1.36 -0.75 -2.00", "S -2.19 -0.55 -2.22", "S -0.60 2.18 -2.22", "S -0.53 -3.35 -2.24", "S 2.64 2.14 -2.24", "Mo -0.56 -1.51 -3.82", "Mo 1.04 1.25 -3.82"]}, "reacted": {"shape": "a line", "distances_between_neighbours_ang": [2.6, 2.6], "each_atom's_nearest_in_the_slab_ang": ["S 2.28, S 2.40, S 2.50", "S 2.41, S 2.48, S 2.50, Mo 2.63", "S 2.28, S 2.40, S 2.49"], "heights_over_the_clean_slab's_highest_atom_but_H_ang": [0.45, 0.73, 0.43], "slab_bonds_parted": {"Mo–S": 6}, "largest_move_of_a_slab_atom_but_H_ang": 2.53, "bader_charge_e": 3.78, "atoms'_Hirshfeld_moments_muB": [0.0, 0.1, 0.0], "moment_of_the_cell_muB": 1.0, "highest_filled_and_lowest_empty_level_on_the_mesh_from_the_vacuum_eV": [-5.01, -4.79], "distance_to_its_periodic_image_ang": 7.5, "atoms_from_its_middle_ang": ["Ta -1.35 -2.20 -0.09", "Ta 0.10 -0.06 0.19", "Ta 1.25 2.26 -0.10"], "nearest_slab_atoms_ang": ["S -1.09 -1.31 1.99", "S 0.49 1.64 1.96", "S -2.73 -4.05 -0.74", "S 2.14 4.40 -0.74", "S 2.11 -1.21 -0.51", "S 3.63 1.63 -0.50", "S 0.40 -3.93 -0.49", "Mo -0.96 0.57 -2.13", "Mo 0.57 3.44 -2.39", "Mo -2.69 -2.20 -2.40", "Mo 2.16 0.60 -2.16", "Mo 0.56 -2.16 -2.15", "S -4.09 -1.26 -0.67", "S -0.96 4.20 -0.67", "S -2.55 1.48 -0.57"]}}, "lone_adatom": {"binding_against_the_free_atom_eV": {"r²SCAN+rVV10": 3.08, "PBEsol": 3.67, "rev-vdW-DF2": 3.13}, "in_r²SCAN+rVV10": {"each_atom's_nearest_in_the_slab_ang": ["S 2.22, S 2.22, S 2.23"], "heights_over_the_clean_slab's_highest_atom_but_H_ang": [1.04], "largest_move_of_a_slab_atom_but_H_ang": 0.34, "bader_charge_e": 1.39, "atoms'_Hirshfeld_moments_muB": [0.8], "moment_of_the_cell_muB": 1.0, "highest_filled_and_lowest_empty_level_on_the_mesh_from_the_vacuum_eV": [-4.86, -4.25]}}, "free_atom's_unpaired_electrons": {"r²SCAN+rVV10": 3.0, "PBEsol": 3.0, "rev-vdW-DF2": 3.0, "HSE06+D3(BJ)": 3.0}, "bulk_metal_cohesive_energy_eV": {"r²SCAN+rVV10": 8.31, "PBEsol": 8.93, "rev-vdW-DF2": 8.26}, "clean_slab_in_r²SCAN+rVV10": {"band_edges_from_the_vacuum_on_a_3x3_mesh_through_Gamma_eV": [-6.16, -4.39]}, "other_runs": "Those of the lone adatom, the clean slab and the other references are in this pair's record of two atoms, and each smaller cluster's in its own.", "notes_on_the_results": {"doubts": ["With 2 Ta, a flat structure that was about 1.0 eV lower on the rough settings didn't keep that form as it was relaxed further. So the flat one that is left lies high, and the energies that would rest on it are left out.", "With 1, 2 and 3 Ta a reacted structure lies lower in r²SCAN+rVV10, so the intact ones that the energies use are only metastable."]}, "run_times": ["relaxations with a learned potential, and not DFT, 4 runs (51 atoms): 1 to 13 s each on one shared H100.", "search for a cluster's structures on the learned potential PET-MAD-S v1.6.0 (51 atoms): 154 s on 8 vCPUs (Intel Xeon).", "search for a cluster's structures on the learned potential PET-OMat-S v1.0.0 (51 atoms): 190 s on 8 vCPUs (AMD EPYC).", "r²SCAN+rVV10 points of a first look at a cluster, in the DFT code, 5 runs (51 atoms): 100 to 287 s each on 8 vCPUs (AMD EPYC, Intel Xeon).", "r²SCAN+rVV10 points of a first look at a cluster (first steps chosen on PET-MAD-S v1.6.0, corrected to them), in the DFT code, 5 runs (51 atoms): 133 to 250 s each on 8 vCPUs (AMD EPYC, Intel Xeon).", "r²SCAN+rVV10 points of a first look at a cluster (first steps chosen on PET-OMat-S v1.0.0, corrected to them), in the DFT code, 8 runs (51 atoms): 110 to 949 s each on 8 vCPUs (AMD EPYC, AMD EPYC 9755, Intel Xeon).", "r²SCAN+rVV10 points that relax a cluster (first steps chosen on PET-OMat-S v1.0.0, corrected to them), in the DFT code (51 atoms): 47 s on 8 vCPUs (AMD EPYC).", "r²SCAN+rVV10 points that relax a cluster, in the DFT code, 2 runs (51 atoms): 122 to 161 s each on 8 vCPUs (AMD EPYC).", "r²SCAN+rVV10 points that relax a cluster (first steps chosen on PET-MAD-S v1.6.0, corrected to them), in the DFT code (51 atoms): 210 s on 8 vCPUs (AMD EPYC).", "r²SCAN+rVV10 points that relax a cluster, with the search for lower states (first steps chosen on PET-OMat-S v1.0.0, corrected to them), in the DFT code (51 atoms): 171 s on 16 vCPUs (AMD EPYC).", "r²SCAN+rVV10 points that relax a cluster, with the search for lower states (first steps chosen on PET-MAD-S v1.6.0, corrected to them), in the DFT code (51 atoms): 556 s on 16 vCPUs (AMD EPYC).", "r²SCAN+rVV10 points that relax a cluster, with the search for lower states, in the DFT code (51 atoms): 444 s on 16 vCPUs (AMD EPYC).", "PBEsol points that relax a cluster, with the search for lower states (first steps chosen on PET-OMat-S v1.0.0, corrected to them), in the DFT code (51 atoms): 240 s on 16 vCPUs (AMD EPYC).", "rev-vdW-DF2 points that relax a cluster, with the search for lower states (first steps chosen on PET-OMat-S v1.0.0, corrected to them), in the DFT code (51 atoms): 234 s on 16 vCPUs (AMD EPYC).", "r²SCAN+rVV10 single points of a cluster lifted off its slab, with the search for lower states, in the DFT code, 2 runs (3 atoms): 169 to 1,005 s each on 8 vCPUs (Intel Xeon).", "PBEsol points that relax a cluster, with the search for lower states (first steps chosen on PET-MAD-S v1.6.0, corrected to them), in the DFT code (51 atoms): 268 s on 16 vCPUs (Intel Xeon).", "rev-vdW-DF2 points that relax a cluster, with the search for lower states (first steps chosen on PET-MAD-S v1.6.0, corrected to them), in the DFT code (51 atoms): 481 s on 16 vCPUs (Intel Xeon)."]}